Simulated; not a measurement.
{"property": "local vibrational modes of a defect", "host": "Hf₀.₅Zr₀.₅O₂ in hafnia's polar orthorhombic form, with Hf and Zr in alternate (001) planes", "formula": "HfZrO4", "defect": "C on a site of O", "symbol": "C_O", "charge": "-2", "space_group_of_the_host": "Pc", "series": ["Local modes of an atom on a site of O in Hf₀.₅Zr₀.₅O₂ in hafnia's polar orthorhombic form, with Hf and Zr in alternate (001) planes", "Local modes of C_O in Hf₀.₅Zr₀.₅O₂ in hafnia's polar orthorhombic form, with Hf and Zr in alternate (001) planes, by charge", "Local modes of C_O(-2) across hosts"], "method": "Every value is calculated by DFT, and not measured, in the plane-wave PAW program VASP 6.6.1, and is in the meta-GGA r²SCAN unless it's under another method's name. The cell has 96 sites, on the lattice of r²SCAN in our DFT code, with one mean-value k-point, a cutoff of 500 eV and the PAW files C_GW_new, Hf_sv_GW, O_GW_new and Zr_sv_GW. Its charge has a uniform background, and its forces no correction for that. Each run began with a rough one in PBEsol, from neutral atoms, whose mismatch in charge can set off a BRMIX warning there. The form and spin that it starts from were the lowest at this charge in HSE06, in a search of many sites, shapes and spins in our DFT code, on an earlier build, in which this charge is stable for some Fermi levels. That leaves out states whose carrier spreads into the host's bands. Such a search misses a lower form in about 4% of cases. r²SCAN relaxed that start, and moved the light atom (C#1) by ±0.02 Å along three axes. The other force constants began as the perfect supercell's in r²SCAN, with guessed springs for new bonds. Those that a local mode needs were then calculated, by further moves along it, until at least 95% of it lay along calculated moves. That analysis is by our own code. To compare methods, the screened hybrid HSE06 and the GGAs PBEsol and RPBE were each set to relax the defect in that cell, and to move it there along the highest of those modes, up to three (only the highest of a degenerate set), allowing for a small change in their shape. All keep that one lattice. Each method's own would change its values. There is no dispersion term, spin–orbit coupling, temperature or zero-point expansion of the lattice.", "lab_check": "For modes of heavier atoms, r²SCAN passed a check against 45 measured lines in semiconductors, with none in an oxide. It found no mode for one. Its harmonic values of the rest were 2.0% off on average and 9% at worst, and its changes between defects in one host were 8% off, with the right sign in 269 of the 270 that were over 3%. HSE06 was about 2% off, and PBEsol and RPBE 3 to 4% too low. Over both H and heavier atoms, 45 isotope shifts were 4.6% off. Most of the measured lines were read in abstracts, reviews and tables, and no mode in a gap of the host's bands was among them.", "known_error": "In 95 defects in oxides, nitrides and other crystals with wide gaps, a cell of about twice this size changed local modes by 0.5% on average and 2.6% at most, but for one that relaxed otherwise. A 2×2×2 k-mesh changed those of about 120 defects by 0.2% on average and 3% at most. Harder PAW files at 950 eV changed 115 defects' modes by 0.5% on average and 7% at most. Moving every atom changed three defects' by at most 0.2%. A mode near a band's edge can count as local in one cell and not in another, and one can be missed if it's weakly localised, above all in a gap, or if it lies mostly on a displaced neighbour. Under 1,000 cm⁻¹ HSE06's values, which come from its forces, are now and then rough. ", "definitions": "A local mode here lies outside the perfect crystal's phonon bands (over 1% above their top, or in a gap and 2.5% clear of them), and has at least 30% of its kinetic energy on the light atoms and their neighbours. The defect's other atoms may have modes of their own, which are given apart, and only where they were calculated and lie over 2% above the bands. The point group is that of the atoms within about 3 Å of the defect, to 0.05 Å. Modes that it makes degenerate are given as one, at their mean, since the cell's shape and its k-points can split them, and can lower the point group too. Wavenumbers are harmonic unless they're called anharmonic, and are for each element's commonest isotope. Whether a mode shows in infrared absorption or Raman scattering isn't calculated. A light atom's force constants and own wavenumbers are with every other atom held, along its three principal axes, and aren't lines of a spectrum. Its quartiles are those of the wavenumbers among which its kinetic energy along that axis is shared once all atoms move. Inside the host's bands these are rough, since they rest mostly on the perfect crystal's force constants, and are no sharp lines. A small v is a vacancy.", "structure_in_r²SCAN": {"shape": "One C lies on a 4-fold site of O, with 2 Hf at 2.09 to 2.14 Å, 2 Zr at 2.10 to 2.12 Å and 3 O at 2.62 to 2.64 Å.", "point_group": "C1", "atoms_Å": {"C#1": "0.000 0.000 0.000", "Hf#2": "1.395 -0.915 -1.262", "Zr#3": "1.051 1.336 1.232", "Zr#4": "-1.489 -0.910 1.212", "Hf#5": "-1.149 1.311 -1.247"}, "largest_force_left_eV/Å": 0.009}, "electrons_in_r²SCAN": {"net_spin_μB": 0, "least_gap_within_one_spin_at_the_k_point_eV": 3.05, "energies_of_other_net_spins_above_it_unrelaxed_eV": {"2 μB": 3.11}}, "top_of_the_host's_phonon_bands_in_r²SCAN": "784 cm⁻¹, from the force constants of a perfect cell of 144 sites. Those lack the long-range field of the longest longitudinal optical waves, which may lie higher, or in a gap. Without that field a gap among the optical bands can also close, and a mode in it then isn't listed.", "local_modes": [{"r²SCAN_wavenumber_cm⁻¹": 848, "degeneracy": 1, "lies": "8% above the host's phonon bands", "shares_of_its_kinetic_energy": {"C#1": 0.8}, "moves_for_a_longest_of_1": {"C#1": "-0.64 0.25 0.73"}, "changes_of_bonds_with_those_moves": {"C#1–Hf#2": 1.0, "C#1–Zr#3": -0.27, "C#1–Zr#4": -0.79}, "isotopes_in_r²SCAN": [{"change": "¹³C in place of ¹²C at C#1", "wavenumber_cm⁻¹": 822, "shift_cm⁻¹": -26.0}], "by_method_cm⁻¹": {"r²SCAN": 848, "HSE06": 849, "PBEsol": 823, "RPBE": 842}, "methods'_range_as_%_of_their_mean": 3.1}], "light_atoms_in_r²SCAN": [{"atom": "C#1", "neighbours_Å": {"Hf#2": 2.092, "Zr#3": 2.099, "Zr#4": 2.125, "Hf#5": 2.143}, "principal_axes": [{"axis": "-0.64 0.25 0.73", "force_constant_eV/Å²": 27.7, "own_wavenumber_cm⁻¹": 793, "quartiles_cm⁻¹": [850, 850, 850]}, {"axis": "0.76 0.03 0.65", "force_constant_eV/Å²": 21.3, "own_wavenumber_cm⁻¹": 696, "quartiles_cm⁻¹": [610, 770, 770]}, {"axis": "-0.14 -0.97 0.21", "force_constant_eV/Å²": 18.7, "own_wavenumber_cm⁻¹": 650, "quartiles_cm⁻¹": [540, 700, 760]}]}], "bonds_by_method_Å": {"mean from C#1 to Hf#2 and Hf#5": {"r²SCAN": 2.118, "HSE06": 2.112, "PBEsol": 2.12, "RPBE": 2.118}}, "host_crystal": {"primitive_cell_Å": ["0.0000 5.0511 0.0000", "-0.0077 0.0000 5.0781", "5.2654 0.0000 -0.0080"], "supercell_matrices": {"96 sites": [[0, 0, 2], [1, 2, 0], [-2, 0, 1]]}}, "run_times": ["r²SCAN relaxation, force constants and local modes, in VASP, in the small cell (96 atoms): 4,716 s on 16 vCPUs (AMD EPYC).", "HSE06 relaxation and displacements, in VASP, in the small cell (96 atoms): 5,854 s on 32 vCPUs (Intel Xeon).", "PBEsol relaxation and displacements, in VASP, in the small cell (96 atoms): 643 s on 16 vCPUs (AMD EPYC).", "RPBE relaxation and displacements, in VASP, in the small cell (96 atoms): 723 s on 16 vCPUs (AMD EPYC).", "r²SCAN single point at another spin, in VASP, in the small cell (96 atoms): 577 s on 16 vCPUs (AMD EPYC)."]}